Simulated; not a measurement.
{"reaction": "Ru(EtCp)(dmpd) + F → Ru(cyclo[C(CHCH3)CHCHCHCH])(dmpd) + HF", "what": "Abstraction in the gas: F takes H from C.", "abbreviations": {"dmpd": "2,4-dimethylpentadienyl, C7H11", "EtCp": "ethylcyclopentadienyl, C7H9"}, "about": "One reaction of two uncharged molecules in the gas. The first is a precursor for atomic layer or chemical vapour deposition, a fragment of one or the product of its earlier exchanges, and the other a co-reactant, etchant, by-product or radical that it may meet. Such reactions run where doses overlap, and are only analogues of those on a surface. The reaction was listed by rule, so the same pair may react faster in another way, and its molecules may never have been made. Each is taken as a monomer, though some, such as BH3 and many of Al's, dimerise. Formulas show which atoms are joined, and no multiple bonds.", "method": {"program": "PySCF 2.15.1, in Gaussian basis sets with density fitting. Elements beyond Kr have scalar-relativistic core potentials, and lighter ones no relativity.", "search": "The learned potential OrbMol-v2 searched each molecule's shapes, conformers and spins. It sought the path from random guesses with the bonds half made, and by drawing the free molecules together, and followed each saddle down on both sides. Isomers of one complex are taken to interconvert freely.", "structures": "The lowest few forms of each molecule and the lowest path's saddles were relaxed in ωB97X-D3(BJ), in def2-TZVP with def2-SVP on C and H. So were that path's intermediates, and the reactants' complex and the deepest one where the potential binds them by over 34 kJ/mol, in one whole spin. That functional also gave the harmonic vibrations (by finite differences), the dipoles, the Mayer bond orders and the Hirshfeld charges, whose free atoms are spherical, spin-restricted Hartree–Fock ones.", "energies": "Single points on those structures in def2-TZVPD, with no counterpoise correction. ωB97M-V is the main method, and each molecule has the spin that is lowest in it. Open shells are unrestricted, and so is a singlet saddle, pair's complex or molecule with a partly filled d shell, where ωB97X-D3(BJ) finds that lower. Those states were tested for stability only in that functional, from which the others start. The d⁰ molecules of Cr, Ru and Os were tested too, unless a doubt says otherwise, but are taken as open shells only where all four functionals prefer that by 8 kJ/mol or more, since exact exchange favours it. Other singlet molecules are restricted and untested. r²SCAN has no exact exchange, and usually puts barriers too low. Spin–orbit coupling is left out, but for the levels of free O, OH and halogen atoms, which are from separate first-order PBE0 runs in our DFT code.", "thermal_terms": "Ideal gases at 1 bar, of rigid rotors with unscaled harmonic vibrations, each in one conformer. The entropy of modes under about 100 cm⁻¹ is damped by Grimme's formula. All the methods share these terms.", "rates": "Transition-state theory from the free reactants over each saddle, with Eckart's tunnelling. That is in series with their meeting, as hard spheres 5 Å across, and with the products' parting, by detailed balance with such a meeting (or for a single product, with its falling apart at kT/h). They're forward rates, in the limit of high pressure, with any complex in a steady state. An error of 10 kJ/mol changes one eightfold at 300 °C. The shared entropies' error can be tenfold too, and isn't in the spread."}, "known_errors": ["Against measurements on small molecules, ωB97M-V missed three of our five marks. Its reaction enthalpies are off by 7 kJ/mol on average (8%) in 27 cases with no transition metal, which passed, and by 20 (24%) in 14 with one, which missed. Its 16 rates of abstraction are off threefold on average, which passed. Its 12 other rates are off twentyfold, and their changes between like cases by 106%, which missed. The worst are its only two of transition metals: Ti(NMe2)4 with NH3 is ten million times too slow, for no known reason, and Fe(CO)4 with H2, which changes spin, 20,000 times too fast. Its 20 activation energies are off by 7 kJ/mol (42%), which missed. In that order CCSD(T), which lacks that Ti case, is off by 6%, 16%, elevenfold, eightfold and 21%. Four more cases have no calculated rate. Nearly all the rates are of silanes and germanes, and none is of Mo, W, Ru, Rh or Ir, nor of an exchange between centres, a silylation, an addition to an oxo or a transfer of O.", "In 47 random cases with a rate, most of them small, a separate search from other random starts gave one over ten times higher in 1 (2%), by 300,000 times, and over ten times lower in 2.", "DFT refines only the potential's lowest saddle for a stage, unless that fails. "], "molecules": {"Ru(EtCp)(dmpd)": {"spin": "singlet", "reacting_bonds": ["C–H 1.10 Å, order 0.94"], "charges_e": ["Ru +0.34", "C -0.07"], "dipole_D": 1.03, "symmetry_number": 1}, "F": {"spin": "doublet", "dipole_D": 0.0, "symmetry_number": 1}, "Ru(cyclo[C(CHCH3)CHCHCHCH])(dmpd)": {"spin": "doublet", "charges_e": ["Ru +0.34"], "dipole_D": 1.41, "symmetry_number": 1}, "HF": {"spin": "singlet", "reacting_bonds": ["F–H 0.93 Å, order 0.97"], "charges_e": ["F -0.22"], "dipole_D": 1.9, "symmetry_number": 1}}, "reaction_enthalpy_at_298_K_kJ_mol": {"ωB97M-V": -181.6, "PW6B95-D3(BJ)": -190.7, "PBE0-D3(BJ)": -188.9, "r²SCAN-D4": -204.4, "range": "22.8 kJ/mol, 12% of their mean size", "signs": "agree"}, "of_which_zero_point_kJ_mol": -14.0, "reaction_entropy_at_298_K_J_mol_K": 33.2, "ωB97M-V_reaction_free_energy_at_1_bar_kJ_mol": {"100 °C": -193.8, "200 °C": -197.1, "300 °C": -200.4, "400 °C": -203.7}, "paths": [{"whole_spin": "doublet", "tries": 224, "path": "The lowest that one search found. A lower one may exist.", "another_search": "Those tries were in two searches, and the other's path is 0.0 powers of ten slower at 300 °C in ωB97M-V.", "stages": [{"saddle_between": "the reactants' complex and the products' complex, by descents on the potential, whose saddle is like this one", "imaginary_mode_cm-1": "1449i", "enthalpy_over_the_free_reactants_at_298_K_kJ_mol": {"ωB97M-V": -127.9, "PW6B95-D3(BJ)": -140.3, "PBE0-D3(BJ)": -138.4, "r²SCAN-D4": -172.9, "range": "45.0 kJ/mol, 31% of their mean size", "signs": "agree"}, "of_which_zero_point_kJ_mol": -14.0, "entropy_at_298_K_J_mol_K": -119.1, "parting": ["C–H 1.33 Å, order 0.52"], "forming": ["F–H 1.20 Å, order 0.41"], "other_bonds_between_the_two": ["Ru–F 2.77 Å, order 0.22"], "charge_on_the_first_reactants_atoms_e": 0.35, "spin_on_them": 0.89, "structure_Å": "Ru 0.00 0.00 0.00; C -0.31 -1.97 0.94; H -0.22 -2.86 0.32; H -1.27 -1.87 1.44; C 0.89 -1.40 1.42; C 2.20 -2.11 1.17; H 2.42 -2.80 2.00; H 3.04 -1.40 1.08; H 2.15 -2.71 0.25; C 0.95 -0.07 1.94; H 1.96 0.30 2.15; C -0.08 0.92 1.98; C -1.40 0.65 1.57; H -2.05 1.51 1.38; H -1.94 -0.26 1.83; C 0.34 2.35 2.25; H 0.17 2.59 3.31; H -0.26 3.05 1.65; H 1.40 2.52 2.02; C -1.70 -1.51 -3.70; H -1.08 -1.37 -4.61; H -2.71 -1.79 -4.03; H -1.29 -2.37 -3.15; C -1.76 -0.27 -2.82; H -2.31 -0.61 -1.67; H -2.40 0.54 -3.20; C -0.53 0.22 -2.27; C -0.33 1.48 -1.58; H -1.08 2.27 -1.53; C 1.02 1.57 -1.12; H 1.48 2.43 -0.64; C 1.64 0.32 -1.38; H 2.68 0.05 -1.15; C 0.68 -0.53 -2.01; H 0.86 -1.55 -2.35; F -2.56 -0.90 -0.53"}], "lowest_complexes_found": [{"what": "the reactants' complex", "enthalpy_over_the_free_reactants_at_298_K_kJ_mol": {"ωB97M-V": -241.4, "PW6B95-D3(BJ)": -240.0, "PBE0-D3(BJ)": -229.9, "r²SCAN-D4": -262.1, "range": "32.2 kJ/mol, 13% of their mean size", "signs": "agree"}, "entropy_at_298_K_J_mol_K": -109.7, "parting": ["C–H 1.10 Å, order 0.93"], "forming": ["F–H 2.82 Å, order 0.00"], "other_bonds_between_the_two": ["Ru–F 1.97 Å, order 0.63"], "charge_on_the_first_reactants_atoms_e": 0.35, "spin_on_them": 0.92}, {"what": "the products' complex", "enthalpy_over_the_free_reactants_at_298_K_kJ_mol": {"ωB97M-V": -222.8, "PW6B95-D3(BJ)": -228.7, "PBE0-D3(BJ)": -228.6, "r²SCAN-D4": -246.6, "range": "23.8 kJ/mol, 10% of their mean size", "signs": "agree"}, "entropy_at_298_K_J_mol_K": -103.9, "parting": ["C–H 3.07 Å, order 0.00"], "forming": ["F–H 0.95 Å, order 0.87"], "charge_on_the_first_reactants_atoms_e": 0.25, "spin_on_them": 1.0}]}], "rates": {"°C": [100, 200, 300, 400], "log10_rate_constant_cm3_per_molecule_and_s": {"ωB97M-V": [-9.3, -9.2, -9.2, -9.2], "PW6B95-D3(BJ)": [-9.3, -9.2, -9.2, -9.2], "PBE0-D3(BJ)": [-9.3, -9.2, -9.2, -9.2], "r²SCAN-D4": [-9.3, -9.2, -9.2, -9.2], "range": [0.0, 0.0, 0.0, 0.0]}, "ωB97M-V_log10_chance_per_collision": [0.0, 0.0, 0.0, 0.0], "ωB97M-V_limited_at_300_°C_by": "the reactants' meeting, so this is only a ceiling, and the need to line up can make the real rate far lower", "ωB97M-V_tunnelling_factor_at_the_highest_saddle": [1.0, 1.0, 1.0, 1.0]}, "doubts": ["Some of these results are doubtful; see the notes after them."], "notes_on_the_results": {"doubts": ["Its highest saddle lies below the free reactants in electronic energy, where transition-state theory overstates the rate. No barrier was sought on the way into the complex before it."]}, "run_times": ["search over shapes, conformers and spins, with the learned potential OrbMol-v2, 2 runs (34 to 35 atoms): 311 to 429 s each on 16 vCPUs (AMD EPYC).", "ωB97X-D3(BJ) relaxations and vibrations, and single points in four functionals, in PySCF, 2 runs (34 to 35 atoms): 7,988 to 9,265 s each on 16 vCPUs (AMD EPYC).", "ωB97X-D3(BJ) relaxations and vibrations, and single points in four functionals, in PySCF, 2 runs (1 to 2 atoms): 7 to 10 s each on 4 vCPUs (AMD EPYC, Intel Xeon).", "search over shapes, conformers and spins, with the learned potential OrbMol-v2 (2 atoms): 12 s on 4 vCPUs (AMD EPYC).", "search for a reaction's path, with the learned potential OrbMol-v2, 2 runs (36 atoms): 2,770 to 4,220 s each on 16 vCPUs (AMD EPYC).", "ωB97X-D3(BJ) saddle search and vibrations, and single points in four functionals, in PySCF, 2 runs (36 atoms): 14,350 to 29,540 s each on 16 vCPUs (AMD EPYC).", "ωB97X-D3(BJ) relaxation of a complex, its vibrations, and single points in four functionals, in PySCF, 3 runs (36 atoms): 7,499 to 19,114 s each on 16 vCPUs (AMD EPYC, Intel Xeon)."]}